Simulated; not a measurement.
{"title": "Diffusion of Sb through Ta₂AlC, as an interstitial", "series": ["Guests in Ta₂AlC, between the sites", "Sb in conducting carbides, between the sites"], "method": "Plane-wave PAW DFT in our DFT code, in a neutral periodic cell of the ideal crystal, of fixed size, at 0 K, with no zero-point energy or spin–orbit coupling. The learned potential PET-OMat-S 1.0 proposed starting structures, and gives none of the values. r²SCAN relaxed them with quicker settings: a 2×2×2 k-mesh, a smearing of 0.2 eV, coarser grids, larger cores for a host's late metals, and plane waves that fade out around 390 eV. r²SCAN's energies are single points at those structures, on a 6×6×5 mesh (interpolated from a coarser one) with that cutoff at 390 eV and a search for lower electronic and magnetic states, and are extrapolated from a smearing of 0.1 eV to none. PBEsol, RPBE and optB86b-vdW gave single points on the coarse mesh, with spin only where r²SCAN has moments and with those structures stretched to each one's own lattice, and take r²SCAN's correction for the mesh. Tantalum has 13 valence electrons.", "search": "Since a low form had been set aside, a wider search let a displaced atom go about 6.1 Å from the guest, in place of 4.7. That one isn't kept. In the one that is, the potential found 31 forms and tried 86 paths between them. Over all the searches, r²SCAN made 76 relaxations, screened the saddles that could matter by single points, and made 131 climbing-image elastic bands, from bent starts. No saddle's vibrations were calculated. The search lets the guest push out a host atom that stays near, but adds no other defect to the ideal crystal. This is diffusion through the perfect lattice, while in a real film grain boundaries are often much faster.", "definitions": "The migration barrier is the highest saddle of the lowest path found on which the guest can travel without end, over the defect's lowest form. The highest saddle over the guest's own element is the solution energy plus the barrier. The guest comes from rhombohedral Sb. The host's formation energy takes its carbon from diamond. A relaxation volume is by how much the defect would swell the crystal at a fixed shape (which the bulk modulus also assumes), and directions are on the conventional cell's three axes.", "known_errors": "Interstitials' barriers in compounds haven't been checked against measurements. In tests, a final mesh 1.6 times as dense moved 9 barriers by 0.01 eV on average (0.4% of their size, and 0.03 eV at most), and 21 vacancies' formation energies by 0.03 eV on average (1.4% of their size, and 0.13 eV at most). Cells of twice the size moved 14 barriers by 0.09 eV on average (3.0% of their size, and 0.39 eV at most), and 12 vacancies' formation energies by 0.07 eV on average (2.3% of their size, and 0.29 eV at most). VASP in our DFT code's place moved 7 barriers by 0.01 eV on average (0.3% of their size, and 0.02 eV at most), and 4 vacancies' formation energies by 0.01 eV on average (0.3% of their size, and 0.02 eV at most). The search can miss a lower path or form. Of 53 routes that a test searched again, twice as hard and with other potentials, 4 ended with a saddle or a resting form over 0.1 eV lower, and 2 with one that much higher, by up to 23% of the barrier. ", "host": {"name": "Ta₂AlC", "structure": "layered MAX phase", "space_group": "P6_3/mmc (194)", "r²SCAN lattice constants, Å": [3.076, 3.076, 13.93], "r²SCAN bulk modulus, GPa": 205, "supercell": "128 sites, at least 12.3 Å from their images", "formation energy, eV per atom": {"r²SCAN": -0.62, "PBEsol": -0.58, "RPBE": -0.56, "optB86b-vdW": -0.57}}, "values": {"migration barrier, eV": {"r²SCAN": 1.17, "PBEsol": 1.2, "RPBE": 1.13, "optB86b-vdW": 1.19}, "solution energy, eV": {"r²SCAN": 3.36, "PBEsol": 2.92, "RPBE": 3.25, "optB86b-vdW": 3.03}, "highest saddle over the guest's own element, eV": {"r²SCAN": 4.53, "PBEsol": 4.12, "RPBE": 4.39, "optB86b-vdW": 4.22}, "directions": "That barrier is for travel within the (0 0 1) plane or any equivalent.", "migration barrier in all three dimensions (an upper bound), eV": {"r²SCAN": 8.71, "PBEsol": 8.79, "RPBE": 8.16, "optB86b-vdW": 8.55}, "agreement": "r²SCAN, PBEsol, RPBE and optB86b-vdW put the migration barrier from 1.13 to 1.20 eV, a spread of 6% of r²SCAN's value."}, "rates": {"about": "Each is log₁₀ of a rate in s⁻¹, as ν exp(−E/kT) with that functional's energy. ν is 1.6 THz, the frequency in a sine-shaped well of the limiting hop's r²SCAN height, length and mass. That leaves out the entropy and the number of equivalent hops, which can add two or more decades, and an error of 0.1 eV is 0.75 decades at 400 °C.", "one interstitial's passages over the highest saddle": {"100 °C": {"r²SCAN": -3.6, "PBEsol": -4.0, "RPBE": -3.1, "optB86b-vdW": -3.8}, "400 °C": {"r²SCAN": 3.4, "PBEsol": 3.2, "RPBE": 3.7, "optB86b-vdW": 3.3}, "800 °C": {"r²SCAN": 6.7, "PBEsol": 6.6, "RPBE": 6.9, "optB86b-vdW": 6.6}}}, "the lowest form, in r²SCAN": {"form": "The guest is on a site of Al, 0.06 Å from its centre. Empty or shared site: Al (3.0 Å from the guest). An atom of Al (3.3 Å from the guest) lies off the sites, 2.41 Å from an atom of Al. An atom of Al (3.9 Å from the guest) lies off the sites, 2.43 Å from an atom of Al.", "guest's nearest atoms' distances, Å": {"Ta": [2.84, 2.84, 2.86, 2.86, 2.91, 2.91], "Al": [3.15, 3.16, 3.17, 3.22, 3.27, 3.43]}, "guest's moment, μB": 0.0, "relaxation volume, Å³": 16.9, "atoms around the guest (x y z from it, Å)": "Ta -1.52 0.81 2.26; Ta -1.52 0.81 -2.26; Ta 1.57 0.83 -2.24; Ta 1.57 0.83 2.24; Ta 0.02 -1.86 2.24; Ta 0.02 -1.86 -2.24; Al 1.59 2.73 0.00; Al 1.56 -2.75 0.00; Al 3.17 -0.06 0.00; Al -1.58 -2.81 0.00; Al -2.77 1.74 0.00; Al -3.38 -0.59 0.00"}, "the highest saddle, in r²SCAN": {"on a hop in which": "an atom of Al moves 3.32 Å, an atom of Al moves 3.32 Å, the guest moves 3.07 Å, an atom of Al moves 1.88 Å, an atom of Al moves 1.78 Å and an atom of Al moves 1.09 Å", "guest's nearest atoms' distances, Å": {"Al": [2.64, 2.64, 2.72, 3.09], "Ta": [2.69, 2.69, 3.01, 3.01, 3.03, 3.03]}, "guest's moment, μB": 0.0, "relaxation volume, Å³": 19.8, "atoms around the guest (x y z from it, Å)": "Al -1.18 2.36 0.00; Al 1.40 -2.23 0.00; Ta -1.13 -0.68 -2.35; Ta -1.13 -0.68 2.35; Al 2.36 1.36 0.00; Ta 0.48 2.01 2.18; Ta 0.47 2.01 -2.18; Ta 2.00 -0.64 -2.18; Ta 2.00 -0.64 2.18; Al -2.67 -1.56 0.00"}, "path": {"about": "Energies here are r²SCAN's with the quicker settings, over form A, which is the lowest with the final ones. These hops can be repeated without end, and each round advances the guest by 2.66 Å along [2 1 0] on average.", "forms": {"A": {"energy, eV": 0.0, "form": "The guest is on a site of Al, 0.06 Å from its centre. Empty or shared site: Al (3.0 Å from the guest). An atom of Al (3.3 Å from the guest) lies off the sites, 2.41 Å from an atom of Al. An atom of Al (3.9 Å from the guest) lies off the sites, 2.43 Å from an atom of Al."}, "B": {"energy, eV": 0.09, "form": "The guest is on a site of Al, 0.05 Å from its centre. Empty or shared site: Al (3.0 Å from the guest). An atom of Al (3.3 Å from the guest) lies off the sites, 2.4 Å from an atom of Al. An atom of Al (3.8 Å from the guest) lies off the sites, 2.41 Å from an atom of Al."}}, "hops": [{"from": "A", "to": "A", "in which": "an atom of Al moves 3.32 Å, an atom of Al moves 3.32 Å, the guest moves 3.07 Å, an atom of Al moves 1.88 Å, an atom of Al moves 1.78 Å and an atom of Al moves 1.09 Å", "top, eV": 1.16}, {"from": "A", "to": "B", "in which": "an atom of Al moves 2.46 Å, an atom of Al moves 1.84 Å, an atom of Al moves 1.83 Å, an atom of Al moves 1.08 Å and an atom of Al moves 1.0 Å", "top, eV": 0.88}, {"from": "B", "to": "A", "in which": "an atom of Al moves 0.55 Å", "top, eV": 0.1}]}, "run_times": ["r²SCAN relaxation of the perfect supercell, in our DFT code (128 atoms): 80 s on 16 vCPUs (AMD EPYC).", "r²SCAN single points at the full cutoff, on the fine mesh with a search for lower electronic states, and on the coarse mesh, in our DFT code (128 atoms): 468 s on 32 vCPUs (AMD EPYC).", "single points in PBEsol, RPBE, optB86b-vdW, in our DFT code (128 atoms): 204 s on 8 vCPUs (AMD EPYC).", "relaxations of a reference crystal or molecule in each functional, in our DFT code, 10 runs (1 to 8 atoms): 4 to 56 s each on 8 vCPUs (AMD EPYC, Intel Xeon).", "a search for forms and paths with the learned potential PET-OMat-S 1.0, which only proposes structures, 2 runs (129 atoms): 2,256 to 2,601 s each on 8 vCPUs (AMD EPYC, Intel Xeon).", "a stretch of the search for the lowest path, which is many r²SCAN relaxations and elastic bands, in our DFT code, 2 runs (129 atoms): 1,662 to 1,949 s each on one H100.", "r²SCAN single points at the full cutoff, on the fine mesh with a search for lower electronic states, and on the coarse mesh, in our DFT code, 6 runs (129 atoms): 30 to 38 s each on one H100.", "single points in PBEsol, RPBE, optB86b-vdW, in our DFT code (129 atoms): 50 s on one H100."]}